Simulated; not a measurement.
{"material": "Fddd Ag₂SeO₄(001) on F-43m SiC(111)B", "family": "junctions of semiconductors and insulators", "design": {"substrate": "SiC", "film": "Ag2SeO4", "fit": 1}, "method": "One abrupt interface between two stoichiometric slabs in vacuum, at 0 K, with the film strained to the substrate. Indices are on the axes of each space group's standard setting. Each crystal was relaxed beforehand in r²SCAN+rVV10 in VASP. The learned potential PET-MAD ranked its faces and endings, and with D3 chose the arrangement, and but for magnetic metals and some other magnets set the film's thinning and inner displacements and each slab's far face, which DFT holds as they are. r²SCAN+rVV10 in our DFT code (PAW, 480 eV, dipole correction) relaxed up to 6 Å on each side of the interface, and the same atoms of each slab alone, for up to three pairs of endings. The values are those of the pair with the highest work of separation less the cost of its two cuts, which is the potential's less what the bare slabs gain in DFT. Band edges are those of the unstrained bulk crystals in HSE06, plus any spin–orbit shift from r²SCAN in VASP, lined up by the atoms' potentials in each slab's middle, and followed to the interface along any field there.", "check_against_measurements": {"summary": "The valence offsets were compared with published measurements on 103 pairs, whatever face was measured, and the conduction offsets on 40, many of them derived from measured gaps. They were 0.91 and 0.93 eV off (root mean square). Half of the valence offsets were within 0.38 eV, but 19 missed by over 1 eV, and the worst by 3.9 eV. Sorted afterwards, those with a face that is said to be made neutral by a partly filled plane, or with a warning of a field, did no better than predicting no change, and those with a gap of over 6 eV were about 1.2 eV off. The work and the dipole are unchecked. About a fifth of the library was added after this comparison: most of its magnets, ordered alloys and semimetals, every crystal of over 24 atoms, and those with Pr, Nd or a noble gas.", "properties": {"valence offset": {"bar": "missed, with a mean error in a change of 0.92 eV, against a bar of 0.35 and 1.76 for predicting no change", "least_change_taken_as_resolved": "0.95 eV"}, "conduction offset": {"bar": "missed, with a mean error in a change of 0.70 eV, against a bar of 0.35 and 1.42 for predicting no change", "least_change_taken_as_resolved": "0.95 eV"}}}, "known_limit": "Our DFT code often warns that a k-mesh, which is shifted off Γ, lacks the crystal's symmetry. For 107 bulk crystals with that warning, the HSE06 gaps were within 0.1 eV of VASP's. Its effect on the slabs is untested.", "warnings": ["Nothing tests how far the two crystals would react in time, or whether this interface could be grown. Other faces, endings or oxygen contents can give very different values."], "caution": "Some of these results are doubtful; see the notes after them.", "substrate": {"formula": "SiC", "space_group": "F-43m", "lattice_lengths_A": [4.35, 4.35, 4.35], "face": "(111)B", "cells_in_the_ending": 4, "outer_planes_before_relaxing": "C₃, Si₄ at 0.6 Å, C₄ at 2.5 Å", "on_the_relaxed_bare_face": "each element's outermost atom lies at a depth of 0.0 Å for C and 0.5 Å for Si", "hse06_gap_eV": 2.22, "r2scan_rvv10_gap_without_spin_orbit_coupling_eV": 1.68, "spin_orbit_coupling_included": false, "bare_ionisation_energy_eV": 7.67, "bare_electron_affinity_eV": 5.44}, "film": {"formula": "Ag2SeO4", "space_group": "Fddd", "lattice_lengths_A": [5.957, 10.39, 12.924], "face": "(001)", "cells_in_the_ending": 1, "outer_planes_before_relaxing": "O₂, Ag₂Se at 1.0 Å, O₂ at 1.9 Å", "on_the_relaxed_bare_face": "each element's outermost atom lies at a depth of 0.0 Å for O, 0.9 Å for Se and 1.0 Å for Ag", "note": "The lattice lengths are the unstrained crystal's, and the bare levels the strained film's.", "hse06_gap_eV": 2.03, "r2scan_rvv10_gap_without_spin_orbit_coupling_eV": 0.72, "spin_orbit_coupling_included": true, "bare_ionisation_energy_eV": 7.14, "bare_electron_affinity_eV": 5.1}, "fit": "1 cell of Ag₂SeO₄(001) on 4 of SiC(111)B, with [1-10] along [10-1], in 32.8 Å² and 121 atoms; the film is strained by +3.3% and +2.6% in the plane and −2.6% along its normal", "values": {"valence_offset_eV": 0.04, "conduction_offset_eV": -0.14, "work_of_separation_J_per_m2": 4.73, "shortest_distance_across_A": 1.46, "interface_dipole_eV": -0.48, "alignment": "between types I and II, as the two valence edges are nearly level"}, "standard_errors": {"valence_offset_eV": 0.07, "conduction_offset_eV": 0.07, "interface_dipole_eV": 0.07}, "definitions": {"valence_offset_eV": "The film's valence edge less the substrate's.", "conduction_offset_eV": "The film's conduction edge less the substrate's.", "work_of_separation_J_per_m2": "The energy to part the interface into two relaxed slabs, with the film still strained.", "shortest_distance_across_A": "The shortest distance between an atom of the substrate and one of the film.", "interface_dipole_eV": "How far joining raises the film's levels against the substrate's, from where a common vacuum level puts them.", "standard_errors": "Rough allowances for tied endings, a field in a slab, charge in r²SCAN's bands or a semimetal's gap on the k-mesh. They aren't statistical, and leave out the method's own error."}, "search": ["the learned potential PET-MAD, with D3's dispersion, relaxed 32 placings of 2 pairs of endings, and has a work of separation of 4.61 J/m² for this one", "SiC(111)B is made neutral by a partly filled outer plane, and ends, before relaxing and in 4 cells of its face, in C₃, Si₄ at 0.6 Å, C₄ at 2.5 Å", "Ag₂SeO₄ ends, before relaxing and in one cell of its face, in O₂, Ag₂Se at 1.0 Å, O₂ at 1.9 Å"], "other_endings": [], "bonding": "shortest distance across 1.46 Å (O–C, the film's atom first); contacts within 1.17 times their covalent radii and 0.7 Å of both atoms' shortest: O–C 3.1 per nm² at 1.46 Å, O–Si 9.2 per nm² at 1.85–1.91 Å, Ag–C 6.1 per nm² at 2.20–2.24 Å", "structure": {"cell_A": [[6.152, 0.0, 0.0], [-3.076, 5.328, 0.0], [0.0, 0.0, 57.6]], "symbols": "C Si Si Si Si C C C C Si Si Si Si C C C C Si Si Si Si C C C C Si Si Si Si C C C C Si Si Si Si C C C C Si Si Si Si C C C C Si Si Si Si C C C C Si Si Si Si C C C C Si Si Si Si C C C O O Ag Ag Se O O O O Ag Ag Se O O O O Ag Ag Se O O O O Ag Ag Se O O O O Ag Ag Se O O O O Ag Ag Se O O O O Ag Ag Se O O", "substrate_atoms": 72, "positions_from_the_learned_potential_A": [[3.08, 1.78, 7.02], [0.0, 3.55, 7.66], [1.6, 0.92, 7.91], [3.08, 3.48, 7.91], [4.56, 0.92, 7.91], [3.08, 1.78, 8.72], [1.52, 4.43, 8.37], [0.0, 1.79, 8.37], [-1.52, 4.43, 8.36], [1.53, 4.44, 10.34], [3.08, 1.77, 10.5], [-1.53, 4.44, 10.34], [0.0, 1.78, 10.34], [-1.52, 2.67, 10.99], [3.08, 5.33, 10.95], [1.52, 2.67, 10.99], [-0.0, 5.31, 10.99], [0.0, -0.0, 12.88], [-1.54, 2.66, 12.88], [3.08, -0.0, 12.88], [1.54, 2.66, 12.88], [-0.0, 3.55, 13.51], [1.54, 0.89, 13.51], [3.08, 3.55, 13.51], [4.61, 0.89, 13.51], [1.54, 0.89, 15.39], [0.0, 3.55, 15.39], [4.61, 0.89, 15.39], [3.08, 3.55, 15.39], [1.54, 4.44, 16.02], [3.08, 1.78, 16.02], [-1.54, 4.44, 16.02], [0.0, 1.78, 16.02], [3.08, 1.78, 17.9], [1.54, 4.44, 17.9], [-0.0, 1.78, 17.9], [-1.54, 4.44, 17.9], [0.0, -0.0, 18.53], [-1.54, 2.66, 18.53], [3.08, -0.0, 18.53], [1.54, 2.66, 18.53], [-1.54, 2.66, 20.42], [-3.08, 5.33, 20.42], [1.54, 2.66, 20.42], [-0.0, 5.33, 20.42], [1.54, 0.89, 21.04], [0.0, 3.55, 21.04], [4.61, 0.89, 21.04], [3.08, 3.55, 21.04], [-0.0, 3.55, 22.93], [1.54, 0.89, 22.93], [3.08, 3.55, 22.93], [4.61, 0.89, 22.93], [3.08, 1.78, 23.56], [1.54, 4.44, 23.55], [-0.0, 1.78, 23.55], [-1.54, 4.44, 23.55], [1.55, 4.44, 25.43], [3.07, 1.77, 25.43], [-1.55, 4.45, 25.43], [0.0, 1.77, 25.43], [-1.54, 2.66, 26.06], [-0.0, 0.01, 26.07], [1.53, 2.66, 26.07], [0.01, 5.32, 26.05], [-3.04, 5.31, 27.97], [4.55, 2.69, 27.92], [3.05, 0.03, 27.91], [1.61, 2.62, 27.95], [1.55, 0.87, 28.56], [3.06, 3.56, 28.56], [4.63, 0.9, 28.55], [2.94, 0.66, 50.58], [1.12, 3.47, 50.58], [3.35, 3.0, 49.65], [0.7, 1.14, 49.65], [0.49, 4.73, 49.7], [1.76, 5.31, 48.78], [-0.78, 4.13, 48.79], [0.77, 1.5, 47.35], [3.29, 2.61, 47.35], [-0.87, 3.79, 46.49], [4.92, 0.32, 46.49], [2.03, 2.06, 46.43], [2.63, 0.83, 45.48], [1.44, 3.28, 45.48], [-1.64, 3.28, 44.3], [-0.44, 0.83, 44.31], [1.88, 0.33, 43.33], [2.19, 3.78, 43.34], [-1.04, 2.06, 43.35], [0.2, 2.61, 42.4], [3.87, 1.51, 42.4], [2.33, 4.17, 41.09], [-1.34, 5.28, 41.09], [3.73, 1.12, 40.15], [0.34, 3.0, 40.15], [-2.58, 4.72, 40.14], [-1.98, 3.5, 39.19], [-0.1, 0.62, 39.19], [2.98, 0.62, 38.01], [1.1, 3.5, 38.01], [3.42, 3.0, 37.04], [0.65, 1.12, 37.04], [0.5, 4.72, 37.05], [1.74, 5.27, 36.1], [-0.75, 4.17, 36.1], [0.79, 1.5, 34.79], [3.27, 2.61, 34.8], [-0.85, 3.74, 33.9], [4.97, 0.12, 33.91], [2.08, 1.96, 33.85], [2.67, 0.65, 33.0], [1.55, 3.11, 32.75], [4.55, 2.69, 31.99], [-0.07, 0.52, 31.99], [2.12, 0.64, 30.71], [2.66, 3.59, 30.72], [-0.5, 1.85, 31.07], [-0.01, 3.56, 28.32], [4.48, 0.82, 30.01]], "relaxed_positions_A": [[3.08, 1.78, 7.02], [0.0, 3.55, 7.66], [1.6, 0.92, 7.91], [3.08, 3.48, 7.91], [4.56, 0.92, 7.91], [3.08, 1.78, 8.72], [1.52, 4.43, 8.37], [0.0, 1.79, 8.37], [-1.52, 4.43, 8.36], [1.53, 4.44, 10.34], [3.08, 1.77, 10.5], [-1.53, 4.44, 10.34], [0.0, 1.78, 10.34], [-1.52, 2.67, 10.99], [3.08, 5.33, 10.95], [1.52, 2.67, 10.99], [-0.0, 5.31, 10.99], [0.0, 0.0, 12.88], [-1.54, 2.66, 12.88], [3.08, 0.0, 12.88], [1.54, 2.66, 12.88], [0.0, 3.55, 13.51], [1.54, 0.89, 13.51], [3.08, 3.55, 13.51], [4.61, 0.89, 13.51], [1.54, 0.89, 15.39], [0.0, 3.55, 15.39], [4.61, 0.89, 15.39], [3.08, 3.55, 15.39], [1.54, 4.44, 16.02], [3.08, 1.78, 16.02], [-1.54, 4.44, 16.02], [0.0, 1.78, 16.02], [3.08, 1.78, 17.9], [1.54, 4.44, 17.9], [0.0, 1.78, 17.9], [-1.54, 4.44, 17.9], [0.0, 0.0, 18.53], [-1.54, 2.66, 18.53], [3.08, 0.0, 18.53], [1.54, 2.66, 18.53], [-1.54, 2.66, 20.42], [-3.08, 5.33, 20.42], [1.54, 2.66, 20.42], [0.0, 5.33, 20.42], [1.54, 0.89, 21.04], [0.0, 3.55, 21.04], [4.61, 0.89, 21.04], [3.08, 3.55, 21.04], [0.0, 3.55, 22.93], [1.54, 0.89, 22.93], [3.08, 3.55, 22.93], [4.61, 0.89, 22.93], [3.08, 1.78, 23.56], [1.54, 4.44, 23.55], [-0.0, 1.78, 23.55], [-1.54, 4.44, 23.55], [1.55, 4.44, 25.44], [3.07, 1.78, 25.44], [-1.55, 4.45, 25.44], [0.0, 1.77, 25.44], [-1.53, 2.67, 26.07], [-0.01, 0.01, 26.07], [1.53, 2.67, 26.08], [0.01, 5.32, 26.06], [-3.03, 5.31, 27.98], [4.55, 2.69, 27.94], [3.05, 0.04, 27.93], [1.61, 2.62, 27.97], [1.55, 0.87, 28.57], [3.07, 3.57, 28.56], [4.63, 0.9, 28.57], [2.91, 0.69, 50.58], [1.09, 3.49, 50.58], [3.32, 3.03, 49.65], [0.67, 1.17, 49.65], [0.46, 4.75, 49.7], [1.73, 5.34, 48.78], [-0.81, 4.16, 48.78], [0.74, 1.53, 47.34], [3.26, 2.64, 47.35], [-0.9, 3.82, 46.49], [4.89, 0.35, 46.48], [2.0, 2.08, 46.43], [2.6, 0.86, 45.48], [1.41, 3.31, 45.48], [-1.67, 3.31, 44.3], [-0.47, 0.86, 44.3], [1.85, 0.36, 43.33], [2.16, 3.81, 43.33], [-1.07, 2.08, 43.34], [0.17, 2.64, 42.39], [3.84, 1.53, 42.4], [2.3, 4.19, 41.09], [-1.37, 5.3, 41.09], [3.7, 1.15, 40.15], [0.31, 3.02, 40.15], [-2.61, 4.75, 40.14], [-2.01, 3.52, 39.18], [-0.13, 0.65, 39.18], [2.95, 0.65, 38.0], [1.07, 3.52, 38.01], [3.39, 3.02, 37.04], [0.62, 1.14, 37.04], [0.47, 4.75, 37.05], [1.71, 5.3, 36.1], [-0.78, 4.2, 36.1], [0.76, 1.53, 34.79], [3.24, 2.64, 34.79], [-0.85, 3.71, 33.91], [4.93, 0.08, 33.9], [2.06, 1.97, 33.85], [2.65, 0.65, 33.02], [1.54, 3.09, 32.73], [4.58, 2.71, 32.0], [-0.09, 0.51, 32.04], [2.11, 0.58, 30.72], [2.73, 3.61, 30.73], [-0.48, 1.84, 31.1], [-0.01, 3.56, 28.33], [4.51, 0.83, 30.02]], "largest_force_eV_per_A": 0.016}, "notes_on_the_results": {"warnings": ["The slab of SiC carries a field, by which its levels are put 0.43 eV higher at the interface than in its middle. The values are less sure for that.", "Alone, the slab of SiC has states deep in its gap, as a face that isn't fully reconstructed does. Its bare levels, the dipole and the work may therefore be far from a real surface's, and so may the line-up where the crystals hardly bond.", "The slab of Ag₂SeO₄ carries a field, by which its levels are put 0.17 eV lower at the interface than in its middle. The values are less sure for that.", "The joined cell has rearranged, moving an atom of O in Ag₂SeO₄ by 1.7 Å, and another search could end elsewhere.", "The crystals have begun to react or mix, and the values include that. These atoms have lost at least half of their shortest bonds to their own crystal, and are bonded to the other: 1 O of Ag₂SeO₄ (from Se to Si).", "In the joined cell, through much of the slab of Ag₂SeO₄, some distances between neighbours have changed by about 0.3 Å beyond any strain, so it may no longer have the structure that is named."]}, "run_times": ["structure search with the learned potential PET-MAD and D3 (121 atoms): 401 s on 16 vCPUs (AMD EPYC).", "r²SCAN+rVV10 potentials and edges of a bulk crystal in our DFT code, 2 runs (2 to 14 atoms): 6 to 7 s each on 16 vCPUs (AMD EPYC, Intel Xeon).", "HSE06 band edges of a bulk crystal in our DFT code, 2 runs (2 to 14 atoms): 8 to 20 s each on 16 vCPUs (AMD EPYC, Intel Xeon).", "r²SCAN+rVV10 relaxation of a slab in our DFT code, 3 runs (49 to 121 atoms): 73 to 532 s each on 16 vCPUs (Intel Xeon).", "r²SCAN+rVV10 single point of a slab in our DFT code, 3 runs (49 to 121 atoms): 30 to 228 s each on 16 vCPUs (Intel Xeon)."]}